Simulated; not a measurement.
{"series": "W clusters on Pt(111)", "what_changes": "the number of atoms", "about": "These values are gathered from the members' own records, and the series may have further members that aren't given here. A pair of members is compared in the methods that have both. The methods disagree on it if two put it in opposite orders, each by more than any stated margin, and it's otherwise too close to tell if one is within that margin. Signs are counted likewise. A percentage is null where the mean size is within the margin. Agreement between methods doesn't show that they're right.", "quantities": [{"quantity": "binding of the last atom, against a lone adatom, in eV", "methods_and_checks": ["Slab DFT in our DFT code, on the lowest flat and heaped clusters that a search with learned potentials and DFT found. Each semilocal method relaxed those, and any hybrid's or VASP's values are single points. A positive binding is a gain. One that breaks or much stretches a bond of the slab counts as reacted, and is used only where no other was found, or where most clusters react. A cluster is heaped if an atom sits on top of others, or stands over 1.2 Å above one and clearly further from the slab, so an upright one counts. Any other is called flat, and can be tilted, puckered or even three-dimensional. Either may be a saddle. This method missed our own marks against measurements. In r²SCAN+rVV10, dimers' binding on metals had a median error of 47% (0.09 eV; always guessing the measured median gives 34%), too strong in 6 of 14, with the right sign in 10 of 11 changes over 0.1 eV. Lone atoms' binding, nearly all on metals, had a median error of 26% (0.53 eV; always guessing the measured median gives 15%), too strong in 21 of 26, with the right sign in 48 of 62 changes over 0.1 eV. Whether the flat cluster of six is the lower gave the observed wetting in 50 of 59 pairs, and wrongly said 'wets' in 9 and 'does not wet' in 0, while guessing that metals alone are wetted gets 50. No nitride, silica or passivated face was among these. The search can miss a form's lowest cluster, and the slab, its mesh or a sheet's cell can be too small. A search of twice the effort from another seed, on 25 random pairs whose surface mostly stays intact, ended over 0.1 eV lower for 8 of 129 structures and as much higher for 1 (by at most 1.2 eV, or 11% of that one's binding against free atoms). It found 6 forms that the first hadn't, and missed 3. With a denser mesh (and a metal one layer thicker) or a wider sheet, the binding per atom of 12 clusters of four against free atoms moved by at most 0.09 eV (2%). Heaped less flat moved by at most 0.11 eV (10% of its mean size), but for one case whose new search missed the lowest heap, by 2.0 eV."], "members": [{"member": "2 atoms", "note": "Its own record lists doubts.", "r²SCAN+rVV10": -0.25, "RPBE": -0.34, "PBEsol": -0.1}, {"member": "3 atoms", "note": "Its own record lists doubts.", "r²SCAN+rVV10": 1.19, "RPBE": 1.02, "PBEsol": 1.31}, {"member": "4 atoms", "note": "Its own record lists doubts.", "r²SCAN+rVV10": 0.69, "RPBE": 0.54, "PBEsol": 0.86}, {"member": "5 atoms", "note": "A reacted structure lies 2.6 eV lower in r²SCAN+rVV10. Its own record lists doubts.", "r²SCAN+rVV10": 0.51, "RPBE": 0.37, "PBEsol": 0.63}, {"member": "6 atoms", "note": "A reacted structure lies 3.4 eV lower in r²SCAN+rVV10. Its own record lists doubts.", "r²SCAN+rVV10": 0.67, "RPBE": 0.48, "PBEsol": 0.78}], "agreement": {"margin": 0.05, "all methods": {"on_each_member's_sign": {"agree": 5, "disagree": 0}, "on_each_pair's_order": {"agree": 9, "disagree": 0, "too_close_to_tell": 1}}, "RPBE against r²SCAN+rVV10": {"on_each_member's_sign": {"agree": 5, "disagree": 0}, "on_each_pair's_order": {"agree": 9, "disagree": 0, "too_close_to_tell": 1}, "mean_difference": -0.148, "mean_absolute_difference_as_percent_of_the_mean_size": 22.4, "mean_absolute_difference_in_changes_between_members_as_percent_of_their_mean_size": 7.5}, "PBEsol against r²SCAN+rVV10": {"on_each_member's_sign": {"agree": 5, "disagree": 0}, "on_each_pair's_order": {"agree": 9, "disagree": 0, "too_close_to_tell": 1}, "mean_difference": 0.134, "mean_absolute_difference_as_percent_of_the_mean_size": 20.2, "mean_absolute_difference_in_changes_between_members_as_percent_of_their_mean_size": 4.9}}}, {"quantity": "energy per atom over the bulk metal, in eV", "methods_and_checks": ["Slab DFT in our DFT code, on the lowest flat and heaped clusters that a search with learned potentials and DFT found. Each semilocal method relaxed those, and any hybrid's or VASP's values are single points. A positive binding is a gain. One that breaks or much stretches a bond of the slab counts as reacted, and is used only where no other was found, or where most clusters react. A cluster is heaped if an atom sits on top of others, or stands over 1.2 Å above one and clearly further from the slab, so an upright one counts. Any other is called flat, and can be tilted, puckered or even three-dimensional. Either may be a saddle. This method missed our own marks against measurements. In r²SCAN+rVV10, dimers' binding on metals had a median error of 47% (0.09 eV; always guessing the measured median gives 34%), too strong in 6 of 14, with the right sign in 10 of 11 changes over 0.1 eV. Lone atoms' binding, nearly all on metals, had a median error of 26% (0.53 eV; always guessing the measured median gives 15%), too strong in 21 of 26, with the right sign in 48 of 62 changes over 0.1 eV. Whether the flat cluster of six is the lower gave the observed wetting in 50 of 59 pairs, and wrongly said 'wets' in 9 and 'does not wet' in 0, while guessing that metals alone are wetted gets 50. No nitride, silica or passivated face was among these. The search can miss a form's lowest cluster, and the slab, its mesh or a sheet's cell can be too small. A search of twice the effort from another seed, on 25 random pairs whose surface mostly stays intact, ended over 0.1 eV lower for 8 of 129 structures and as much higher for 1 (by at most 1.2 eV, or 11% of that one's binding against free atoms). It found 6 forms that the first hadn't, and missed 3. With a denser mesh (and a metal one layer thicker) or a wider sheet, the binding per atom of 12 clusters of four against free atoms moved by at most 0.09 eV (2%). Heaped less flat moved by at most 0.11 eV (10% of its mean size), but for one case whose new search missed the lowest heap, by 2.0 eV."], "members": [{"member": "2 atoms", "note": "Its own record lists doubts.", "r²SCAN+rVV10": 2.11, "RPBE": 1.93, "PBEsol": 2.13}, {"member": "3 atoms", "note": "Its own record lists doubts.", "r²SCAN+rVV10": 1.67, "RPBE": 1.53, "PBEsol": 1.68}, {"member": "4 atoms", "note": "Its own record lists doubts.", "r²SCAN+rVV10": 1.57, "RPBE": 1.45, "PBEsol": 1.56}, {"member": "5 atoms", "note": "A reacted structure lies 2.6 eV lower in r²SCAN+rVV10. Its own record lists doubts.", "r²SCAN+rVV10": 1.55, "RPBE": 1.44, "PBEsol": 1.54}, {"member": "6 atoms", "note": "A reacted structure lies 3.4 eV lower in r²SCAN+rVV10. Its own record lists doubts.", "r²SCAN+rVV10": 1.51, "RPBE": 1.41, "PBEsol": 1.5}], "agreement": {"margin": 0.04, "all methods": {"on_each_member's_sign": {"agree": 5, "disagree": 0}, "on_each_pair's_order": {"agree": 7, "disagree": 0, "too_close_to_tell": 3}}, "RPBE against r²SCAN+rVV10": {"on_each_member's_sign": {"agree": 5, "disagree": 0}, "on_each_pair's_order": {"agree": 7, "disagree": 0, "too_close_to_tell": 3}, "mean_difference": -0.13, "mean_absolute_difference_as_percent_of_the_mean_size": 7.7, "mean_absolute_difference_in_changes_between_members_as_percent_of_their_mean_size": 14.4}, "PBEsol against r²SCAN+rVV10": {"on_each_member's_sign": {"agree": 5, "disagree": 0}, "on_each_pair's_order": {"agree": 8, "disagree": 0, "too_close_to_tell": 2}, "mean_difference": 0.0, "mean_absolute_difference_as_percent_of_the_mean_size": 0.7, "mean_absolute_difference_in_changes_between_members_as_percent_of_their_mean_size": 6.1}}}, {"quantity": "heaped less flat, for the whole cluster (positive if flat is lower), in eV", "methods_and_checks": ["Slab DFT in our DFT code, on the lowest flat and heaped clusters that a search with learned potentials and DFT found. Each semilocal method relaxed those, and any hybrid's or VASP's values are single points. A positive binding is a gain. One that breaks or much stretches a bond of the slab counts as reacted, and is used only where no other was found, or where most clusters react. A cluster is heaped if an atom sits on top of others, or stands over 1.2 Å above one and clearly further from the slab, so an upright one counts. Any other is called flat, and can be tilted, puckered or even three-dimensional. Either may be a saddle. This method missed our own marks against measurements. In r²SCAN+rVV10, dimers' binding on metals had a median error of 47% (0.09 eV; always guessing the measured median gives 34%), too strong in 6 of 14, with the right sign in 10 of 11 changes over 0.1 eV. Lone atoms' binding, nearly all on metals, had a median error of 26% (0.53 eV; always guessing the measured median gives 15%), too strong in 21 of 26, with the right sign in 48 of 62 changes over 0.1 eV. Whether the flat cluster of six is the lower gave the observed wetting in 50 of 59 pairs, and wrongly said 'wets' in 9 and 'does not wet' in 0, while guessing that metals alone are wetted gets 50. No nitride, silica or passivated face was among these. The search can miss a form's lowest cluster, and the slab, its mesh or a sheet's cell can be too small. A search of twice the effort from another seed, on 25 random pairs whose surface mostly stays intact, ended over 0.1 eV lower for 8 of 129 structures and as much higher for 1 (by at most 1.2 eV, or 11% of that one's binding against free atoms). It found 6 forms that the first hadn't, and missed 3. With a denser mesh (and a metal one layer thicker) or a wider sheet, the binding per atom of 12 clusters of four against free atoms moved by at most 0.09 eV (2%). Heaped less flat moved by at most 0.11 eV (10% of its mean size), but for one case whose new search missed the lowest heap, by 2.0 eV."], "members": [{"member": "4 atoms", "note": "Its own record lists doubts.", "r²SCAN+rVV10": 1.12, "RPBE": 0.63, "PBEsol": 1.07}, {"member": "5 atoms", "note": "A reacted structure lies 2.6 eV lower in r²SCAN+rVV10. Its own record lists doubts.", "r²SCAN+rVV10": 0.33, "RPBE": 0.01, "PBEsol": 0.33}, {"member": "6 atoms", "note": "A reacted structure lies 3.4 eV lower in r²SCAN+rVV10. Its own record lists doubts.", "r²SCAN+rVV10": 0.21, "RPBE": -0.03, "PBEsol": 0.21}], "agreement": {"margin": 0.05, "all methods": {"on_each_member's_sign": {"agree": 1, "disagree": 0, "too_close_to_tell": 2}, "on_each_pair's_order": {"agree": 2, "disagree": 0, "too_close_to_tell": 1}}, "RPBE against r²SCAN+rVV10": {"on_each_member's_sign": {"agree": 1, "disagree": 0, "too_close_to_tell": 2}, "on_each_pair's_order": {"agree": 2, "disagree": 0, "too_close_to_tell": 1}, "mean_difference": -0.35, "mean_absolute_difference_as_percent_of_the_mean_size": 63.3, "mean_absolute_difference_in_changes_between_members_as_percent_of_their_mean_size": 27.5}, "PBEsol against r²SCAN+rVV10": {"on_each_member's_sign": {"agree": 3, "disagree": 0}, "on_each_pair's_order": {"agree": 3, "disagree": 0}, "mean_difference": -0.0167, "mean_absolute_difference_as_percent_of_the_mean_size": 3.0, "mean_absolute_difference_in_changes_between_members_as_percent_of_their_mean_size": 5.5}}}]}